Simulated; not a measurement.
{"series": "Ordered monolayers: R = octadecyl; bare Pd(111); 5.09 molecules per nm²", "what_changes": "the head", "about": "These values are gathered from the members' own records, and the series may have further members that aren't given here. A pair of members is compared in the methods that have both. The methods disagree on it if two put it in opposite orders, each by more than any stated margin, and it's otherwise too close to tell if one is within that margin. Signs are counted likewise. A percentage is null where the mean size is within the margin. Agreement between methods doesn't show that they're right.", "quantities": [{"quantity": "the energy of the equation, per molecule, in eV", "methods_and_checks": ["Plane-wave PAW DFT in VASP 6.6.1, at 0 K with no vibrations. rev-vdW-DF2 relaxed the structures, and r²SCAN+rVV10, optB88-vdW and BEEF-vdW are single points on those. These calculations missed our marks against measured monolayers, as their changes of work function are off by 69 to 87%, mostly too negative, and their energies are unchecked. A second, harder search of 55 random layers found a packing over 0.1 eV lower for 3 of them, by up to 0.3 eV (16%). It moved their changes of work function, which depend strongly on the packing, by about 0.14 eV (12%) on average, and by up to 1.6 eV."], "members": [{"member": "R–COOH → RCOO* + ½ H₂", "rev-vdW-DF2": -1.63, "r²SCAN+rVV10": -1.78, "optB88-vdW": -2.35, "BEEF-vdW": -0.87}, {"member": "R–NH₂ → RNH₂*", "rev-vdW-DF2": -2.15, "r²SCAN+rVV10": -2.31, "optB88-vdW": -2.78, "BEEF-vdW": -1.26}, {"member": "R–PO(OH)₂ → RPO₃H* + ½ H₂", "rev-vdW-DF2": -2.2, "r²SCAN+rVV10": -2.49, "optB88-vdW": -2.96, "BEEF-vdW": -1.06}], "agreement": {"margin": 0.1, "all methods": {"on_each_member's_sign": {"agree": 3, "disagree": 0}, "on_each_pair's_order": {"agree": 2, "disagree": 1}}, "r²SCAN+rVV10 against rev-vdW-DF2": {"on_each_member's_sign": {"agree": 3, "disagree": 0}, "on_each_pair's_order": {"agree": 2, "disagree": 0, "too_close_to_tell": 1}, "mean_difference": -0.2, "mean_absolute_difference_as_percent_of_the_mean_size": 10.0, "mean_absolute_difference_in_changes_between_members_as_percent_of_their_mean_size": 24.6}, "optB88-vdW against rev-vdW-DF2": {"on_each_member's_sign": {"agree": 3, "disagree": 0}, "on_each_pair's_order": {"agree": 2, "disagree": 0, "too_close_to_tell": 1}, "mean_difference": -0.703, "mean_absolute_difference_as_percent_of_the_mean_size": 35.3, "mean_absolute_difference_in_changes_between_members_as_percent_of_their_mean_size": 22.8}, "BEEF-vdW against rev-vdW-DF2": {"on_each_member's_sign": {"agree": 3, "disagree": 0}, "on_each_pair's_order": {"agree": 2, "disagree": 0, "too_close_to_tell": 1}, "mean_difference": 0.93, "mean_absolute_difference_as_percent_of_the_mean_size": 46.7, "mean_absolute_difference_in_changes_between_members_as_percent_of_their_mean_size": 66.7}}}, {"quantity": "the change of work function, in eV", "methods_and_checks": ["Plane-wave PAW DFT in VASP 6.6.1, at 0 K with no vibrations. rev-vdW-DF2 relaxed the structures, and r²SCAN+rVV10, optB88-vdW and BEEF-vdW are single points on those. These calculations missed our marks against measured monolayers, as their changes of work function are off by 69 to 87%, mostly too negative, and their energies are unchecked. A second, harder search of 55 random layers found a packing over 0.1 eV lower for 3 of them, by up to 0.3 eV (16%). It moved their changes of work function, which depend strongly on the packing, by about 0.14 eV (12%) on average, and by up to 1.6 eV."], "members": [{"member": "R–COOH → RCOO* + ½ H₂", "rev-vdW-DF2": -1.4, "r²SCAN+rVV10": -1.3, "optB88-vdW": -1.38, "BEEF-vdW": -1.19}, {"member": "R–NH₂ → RNH₂*", "rev-vdW-DF2": -3.26, "r²SCAN+rVV10": -3.26, "optB88-vdW": -3.27, "BEEF-vdW": -3.16}, {"member": "R–PO(OH)₂ → RPO₃H* + ½ H₂", "rev-vdW-DF2": -1.66, "r²SCAN+rVV10": -1.53, "optB88-vdW": -1.65, "BEEF-vdW": -1.42}], "agreement": {"margin": 0.3, "all methods": {"on_each_member's_sign": {"agree": 3, "disagree": 0}, "on_each_pair's_order": {"agree": 2, "disagree": 0, "too_close_to_tell": 1}}, "r²SCAN+rVV10 against rev-vdW-DF2": {"on_each_member's_sign": {"agree": 3, "disagree": 0}, "on_each_pair's_order": {"agree": 2, "disagree": 0, "too_close_to_tell": 1}, "mean_difference": 0.0767, "mean_absolute_difference_as_percent_of_the_mean_size": 3.6, "mean_absolute_difference_in_changes_between_members_as_percent_of_their_mean_size": 7.0}, "optB88-vdW against rev-vdW-DF2": {"on_each_member's_sign": {"agree": 3, "disagree": 0}, "on_each_pair's_order": {"agree": 2, "disagree": 0, "too_close_to_tell": 1}, "mean_difference": 0.00667, "mean_absolute_difference_as_percent_of_the_mean_size": 0.6, "mean_absolute_difference_in_changes_between_members_as_percent_of_their_mean_size": 1.6}, "BEEF-vdW against rev-vdW-DF2": {"on_each_member's_sign": {"agree": 3, "disagree": 0}, "on_each_pair's_order": {"agree": 2, "disagree": 0, "too_close_to_tell": 1}, "mean_difference": 0.183, "mean_absolute_difference_as_percent_of_the_mean_size": 8.7, "mean_absolute_difference_in_changes_between_members_as_percent_of_their_mean_size": 7.5}}}]}